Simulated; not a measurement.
{"step": "CH3N(CH3)CH2CHN(CH3)CH3* → CH3N(CH3)CH2CHN(CH2)CH3* + H*", "face": "NiSi₂(111)", "method": "r²SCAN+rVV10 single points in two plane-wave PAW programs, our DFT code and VASP 6.6.1 (at 600 eV, mostly on its GW or hard potentials, with real-space projectors and from a rough start in RPBE), on a saddle and the minima on its two sides, as rev-vdW-DF2 made them from a learned potential's path. They share the slab of 108 atoms, the k-mesh and the smearing. Both values are without spin, so that they can be compared. rev-vdW-DF2 found no moment at the saddle, though r²SCAN may have a lower, magnetic state. The minima needn't be the lowest states of the reactants and products, and a star marks what is adsorbed. This tests the programs, and says nothing of the functional's own error.", "bonded": {"before": "C to 1 Si; N to 1 Si", "top": "H to 1 Si; C to 1 Si; N to 1 Si", "after": "H to 1 Si; C to 1 Si; N to 1 Si"}, "top_above_the_minimum_before_it_eV": {"our DFT code": 1.087, "VASP": 1.08, "difference": "0.007 eV, 0.6% of their mean size"}, "top_above_the_minimum_after_it_eV": {"our DFT code": 0.165, "VASP": 0.164, "difference": "0.001 eV, 0.6% of their mean size"}, "run_times": ["r²SCAN+rVV10 single point on a slab in our DFT code, with a search for lower electronic states, 3 runs (131 atoms): 216 to 639 s each on 16 vCPUs (AMD EPYC, Intel Xeon)."]}